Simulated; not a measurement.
{"series": "Selective deposition: Mo(cht)(CO)₃ [tricarbonyl(cycloheptatriene)molybdenum] on a layer of aniline on each surface", "what_changes": "the surface", "about": "These values are gathered from the members' own records, and the series may have further members that aren't given here. A pair of members is compared in the methods that have both. The methods disagree on it if two put it in opposite orders, each by more than any stated margin, and it's otherwise too close to tell if one is within that margin. Signs are counted likewise. A percentage is null where the mean size is within the margin. Agreement between methods doesn't show that they're right.", "quantities": [{"quantity": "the whole precursor's adsorption energy on the full layer, in eV", "methods_and_checks": ["Plane-wave PAW DFT on slabs in the DFT code. Learned potentials proposed the structures, r²SCAN+rVV10 converged them, and any other method is a single point on those. Energies have no zero-point terms. Each member has the fastest of its searched reactions, by transition-state theory at 250 °C and 10 Pa, so the sort can change along the series. A product can fall back until its by-product leaves, or until a further step uses it up, which is assumed to take a second. An H atom that splits off an arriving molecule on a metal is assumed not to return. The layer is one packing in a small periodic cell, on an ideal slab, and a missing molecule repeats in every cell. A real layer has a range of gaps, and boundaries and dirt, and can spread aside to make room. A co-reactant can also change it, as by hydrolysing a silane's remaining ligands. So these numbers don't say whether a real film grows. No barrier in a layer has been checked against a measurement. Forty cases on layers were searched again, from another seed and with twice the effort. In r²SCAN+rVV10, 76 bound states moved by 0.06 eV on average (5% of the binding), and three were lower by 0.2 to 0.9 eV. 126 reactions' tops moved by 0.15 eV (13% of their mean distance from the gas's level): 12 were lower by 0.2 to 1.3 eV, and 14 higher by 0.2 to 1.0. So the fastest rate at 250 °C moved over a hundredfold on 17 of 75 faces. Both searches share their potentials and their rules for sites, and can miss the same path. These are calculated steps on ideal slabs, and no forecast of whether or where a film grows, even where the methods agree. A rule that we built on such steps called 22 of 50 published cases of selective deposition rightly (44%), where always saying “no selectivity” gets 25."], "members": [{"member": "bare Mo(110)", "r²SCAN+rVV10": -0.75, "rev-vdW-DF2": -0.62, "optB88-vdW": -0.82}, {"member": "bare TiN(100)", "r²SCAN+rVV10": -0.52, "rev-vdW-DF2": -0.44, "optB88-vdW": -0.64}]}, {"quantity": "the energy of the fastest reaction's top on the full layer, from the reactants, in eV", "methods_and_checks": ["Plane-wave PAW DFT on slabs in the DFT code. Learned potentials proposed the structures, r²SCAN+rVV10 converged them, and any other method is a single point on those. Energies have no zero-point terms. Each member has the fastest of its searched reactions, by transition-state theory at 250 °C and 10 Pa, so the sort can change along the series. A product can fall back until its by-product leaves, or until a further step uses it up, which is assumed to take a second. An H atom that splits off an arriving molecule on a metal is assumed not to return. The layer is one packing in a small periodic cell, on an ideal slab, and a missing molecule repeats in every cell. A real layer has a range of gaps, and boundaries and dirt, and can spread aside to make room. A co-reactant can also change it, as by hydrolysing a silane's remaining ligands. So these numbers don't say whether a real film grows. No barrier in a layer has been checked against a measurement. Forty cases on layers were searched again, from another seed and with twice the effort. In r²SCAN+rVV10, 76 bound states moved by 0.06 eV on average (5% of the binding), and three were lower by 0.2 to 0.9 eV. 126 reactions' tops moved by 0.15 eV (13% of their mean distance from the gas's level): 12 were lower by 0.2 to 1.3 eV, and 14 higher by 0.2 to 1.0. So the fastest rate at 250 °C moved over a hundredfold on 17 of 75 faces. Both searches share their potentials and their rules for sites, and can miss the same path. These are calculated steps on ideal slabs, and no forecast of whether or where a film grows, even where the methods agree. A rule that we built on such steps called 22 of 50 published cases of selective deposition rightly (44%), where always saying “no selectivity” gets 25."], "members": [{"member": "bare Mo(110)", "note": "Mo(cht)(CO)₃ → Mo(cht)(CO)₂* + CO*. Its top is a constrained structure, and no saddle.", "r²SCAN+rVV10": 1.84, "rev-vdW-DF2": 2.1, "optB88-vdW": 2.0}, {"member": "bare TiN(100)", "note": "Mo(cht)(CO)₃ → C₁₀H₇MoO₃* + H*, by C–H scission, on the face's metal atoms. Its top is a constrained structure, and no saddle. Somewhere on its path other bonds changed too, or an inhibitor was pushed up.", "r²SCAN+rVV10": 3.99, "rev-vdW-DF2": 4.33, "optB88-vdW": 4.09}]}, {"quantity": "the whole precursor's adsorption energy on the layer with one molecule missing, in eV", "methods_and_checks": ["Plane-wave PAW DFT on slabs in the DFT code. Learned potentials proposed the structures, r²SCAN+rVV10 converged them, and any other method is a single point on those. Energies have no zero-point terms. Each member has the fastest of its searched reactions, by transition-state theory at 250 °C and 10 Pa, so the sort can change along the series. A product can fall back until its by-product leaves, or until a further step uses it up, which is assumed to take a second. An H atom that splits off an arriving molecule on a metal is assumed not to return. The layer is one packing in a small periodic cell, on an ideal slab, and a missing molecule repeats in every cell. A real layer has a range of gaps, and boundaries and dirt, and can spread aside to make room. A co-reactant can also change it, as by hydrolysing a silane's remaining ligands. So these numbers don't say whether a real film grows. No barrier in a layer has been checked against a measurement. Forty cases on layers were searched again, from another seed and with twice the effort. In r²SCAN+rVV10, 76 bound states moved by 0.06 eV on average (5% of the binding), and three were lower by 0.2 to 0.9 eV. 126 reactions' tops moved by 0.15 eV (13% of their mean distance from the gas's level): 12 were lower by 0.2 to 1.3 eV, and 14 higher by 0.2 to 1.0. So the fastest rate at 250 °C moved over a hundredfold on 17 of 75 faces. Both searches share their potentials and their rules for sites, and can miss the same path. These are calculated steps on ideal slabs, and no forecast of whether or where a film grows, even where the methods agree. A rule that we built on such steps called 22 of 50 published cases of selective deposition rightly (44%), where always saying “no selectivity” gets 25."], "members": [{"member": "bare Mo(110)", "r²SCAN+rVV10": -5.34, "rev-vdW-DF2": -4.71, "optB88-vdW": -4.54}, {"member": "bare TiN(100)", "r²SCAN+rVV10": -0.84, "rev-vdW-DF2": -0.71, "optB88-vdW": -1.02}]}, {"quantity": "the energy of the fastest reaction's top on the layer with one molecule missing, from the reactants, in eV", "methods_and_checks": ["Plane-wave PAW DFT on slabs in the DFT code. Learned potentials proposed the structures, r²SCAN+rVV10 converged them, and any other method is a single point on those. Energies have no zero-point terms. Each member has the fastest of its searched reactions, by transition-state theory at 250 °C and 10 Pa, so the sort can change along the series. A product can fall back until its by-product leaves, or until a further step uses it up, which is assumed to take a second. An H atom that splits off an arriving molecule on a metal is assumed not to return. The layer is one packing in a small periodic cell, on an ideal slab, and a missing molecule repeats in every cell. A real layer has a range of gaps, and boundaries and dirt, and can spread aside to make room. A co-reactant can also change it, as by hydrolysing a silane's remaining ligands. So these numbers don't say whether a real film grows. No barrier in a layer has been checked against a measurement. Forty cases on layers were searched again, from another seed and with twice the effort. In r²SCAN+rVV10, 76 bound states moved by 0.06 eV on average (5% of the binding), and three were lower by 0.2 to 0.9 eV. 126 reactions' tops moved by 0.15 eV (13% of their mean distance from the gas's level): 12 were lower by 0.2 to 1.3 eV, and 14 higher by 0.2 to 1.0. So the fastest rate at 250 °C moved over a hundredfold on 17 of 75 faces. Both searches share their potentials and their rules for sites, and can miss the same path. These are calculated steps on ideal slabs, and no forecast of whether or where a film grows, even where the methods agree. A rule that we built on such steps called 22 of 50 published cases of selective deposition rightly (44%), where always saying “no selectivity” gets 25."], "members": [{"member": "bare Mo(110)", "note": "Mo(cht)(CO)₃ → Mo(cht)(CO)₂* + CO*.", "r²SCAN+rVV10": -4.16, "rev-vdW-DF2": -3.61, "optB88-vdW": -3.39}, {"member": "bare TiN(100)", "note": "[C₆H₆N]* + Mo(cht)(CO)₃ → [C₆H₆N]Mo(cht)(CO)₂* + CO, where the inhibitor's group is in square brackets.", "r²SCAN+rVV10": 1.36, "rev-vdW-DF2": 1.7, "optB88-vdW": 1.2}]}]}